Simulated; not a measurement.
{"formula": "KLi6RhO6", "space_group": "R-3m", "property": "magnetic ground state among collinear orders", "method": {"name": "r²SCAN", "program": "dft", "known_error": "On oxides and halides that come out as metals without a U in our tests, it told rightly whether a magnet has a net moment or is an antiferromagnet in 25 of 44, and gave moments to 32 of 38 that have no magnetic order. Its competing phases and elements may have used any of our builds. Put on one zero, their energies agreed within 0.13 meV per atom in nine of ten, but about one magnetic run in fifty ended in another state."}, "notes": ["The moments are spins alone, and a site's is that within a sphere whose radius is about 0.4 of its atom's shortest bond. That holds only a third to three quarters of a 4d or 5d ion's spin.", "Without a U, r²SCAN can turn an insulating oxide or halide with moments into a metal.", "r²SCAN can give a metal moments that are too large, or that the real one lacks, and can choose the wrong order."], "caution": "Some of these results are doubtful; see the notes after them.", "values": {"magnetic_order": "ferromagnetic", "kind_of_order_is_decided_in_this_method": true, "net_moment_μB_per_formula_unit": 2.0, "magnetisation_T": 0.17, "site_moments_μB": {"Rh": 0.99, "O": 0.12}, "spin_polarisation_at_fermi_level_percent": -100, "whole_band_gap_of_the_insulating_spin_eV": 2.89, "list_of_orders": [{"order": "parallel spins", "energy_meV_per_magnetic_atom": 0}, {"order": "spins opposed in 1/6 of the Rh–Rh pairs at 5.25 Å", "energy_meV_per_magnetic_atom": 9.5}, {"order": "spins opposed in 1/3 of the Rh–Rh pairs at 5.25 Å", "energy_meV_per_magnetic_atom": 27}, {"order": "spins opposed in half of the Rh–Rh pairs at 5.25 Å", "energy_meV_per_magnetic_atom": 34}, {"order": "spins opposed in all of the Rh–Rh pairs at 5.25 Å", "energy_meV_per_magnetic_atom": 95}]}, "structure": {"cell": {"a": 8.127, "c": 7.09}, "sites": [["K", "3a", 0, 0, 0], ["Li", "18g", 0.3376, 0, 0.5], ["Rh", "3b", 0, 0, 0.5], ["O", "18h", 0.1173, 0.8827, 0.657]], "relaxed_in": "r²SCAN", "starting_structure": "a guess, made by putting other elements into another crystal's structure, and relaxing or resizing it with learned potentials"}, "ground_state": {"method": "r²SCAN", "program": "dft", "energy_above_hull_meV_per_atom": 0}, "notes_on_the_results": {"notes": ["By their coarse meshes of k-points, the list's energies can be several meV off.", "The polarisation is averaged over about 0.1 eV, and is negative since it favours the minority spin.", "This is the lowest state found from nine collinear starts. The list's distances and energies, per Rh, are from rougher runs with fewer k-points, on the structure relaxed from parallel spins. With the full k-points, and relaxed only where that promised a gain, the best other state of short period (spins opposed in 1/3 of the pairs at 5.25 Å) lies 27 meV per Rh higher. An order that turns over less often, as with two layers up and two down, or unevenly, as with one spin in four, lies closer to parallel spins, at +9.4 meV per Rh with the full k-points, but isn't counted as the best other state. The list leaves out further states, from +49 up.", "The Rh ions lie on a symmetry axis and, by a rough count from the net moment, may have their d level partly filled. Uniform strains that split it led to no clearly lower state, but no run started from a Jahn–Teller distortion that alternates from ion to ion. So r²SCAN could have missed a gap that needs such a distortion, or an order of the orbitals or charges.", "The ground state's Fermi level lies about 0.3 eV above a gap of about 0.3 eV, with 1 electron between them for every 14 atoms, and about 0.4 eV below a gap of about 1.9 eV, with 2 holes between them for every 14 atoms. It is a half-metal, with its gap in the majority spin.", "The ground state leaves out spin–orbit coupling, which is strong on Rh, and can change or remove the moments, and with them the order and any gap."]}}